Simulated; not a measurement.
{"material": "Cmce P(010) on R-3 MgTiO₃(0001)", "family": "junctions of semiconductors and insulators", "design": {"substrate": "MgTiO3", "film": "P", "fit": 1}, "method": "One abrupt interface between two stoichiometric slabs in vacuum, at 0 K, with the film strained to the substrate. Indices are on the axes of each space group's standard setting. Each crystal was relaxed beforehand in r²SCAN+rVV10 in VASP. The learned potential PET-MAD ranked its faces and endings, and with D3 chose the arrangement, and but for magnetic metals and some other magnets set the film's thinning and inner displacements and each slab's far face, which DFT holds as they are. r²SCAN+rVV10 in our DFT code (PAW, 480 eV, dipole correction) relaxed up to 6 Å on each side of the interface, and the same atoms of each slab alone, for up to three pairs of endings. The values are those of the pair with the highest work of separation less the cost of its two cuts, which is the potential's less what the bare slabs gain in DFT. Band edges are those of the unstrained bulk crystals in HSE06, plus any spin–orbit shift from r²SCAN in VASP, lined up by the atoms' potentials in each slab's middle, and followed to the interface along any field there.", "check_against_measurements": {"summary": "The valence offsets were compared with published measurements on 103 pairs, whatever face was measured, and the conduction offsets on 40, many of them derived from measured gaps. They were 0.91 and 0.93 eV off (root mean square). Half of the valence offsets were within 0.38 eV, but 19 missed by over 1 eV, and the worst by 3.9 eV. Sorted afterwards, those with a face that is said to be made neutral by a partly filled plane, or with a warning of a field, did no better than predicting no change, and those with a gap of over 6 eV were about 1.2 eV off. The work and the dipole are unchecked. About a fifth of the library was added after this comparison: most of its magnets, ordered alloys and semimetals, every crystal of over 24 atoms, and those with Pr, Nd or a noble gas.", "properties": {"valence offset": {"bar": "missed, with a mean error in a change of 0.92 eV, against a bar of 0.35 and 1.76 for predicting no change", "least_change_taken_as_resolved": "0.95 eV"}, "conduction offset": {"bar": "missed, with a mean error in a change of 0.70 eV, against a bar of 0.35 and 1.42 for predicting no change", "least_change_taken_as_resolved": "0.95 eV"}}}, "known_limit": "Our DFT code often warns that a k-mesh, which is shifted off Γ, lacks the crystal's symmetry. For 107 bulk crystals with that warning, the HSE06 gaps were within 0.1 eV of VASP's. Its effect on the slabs is untested.", "warnings": ["Nothing tests how far the two crystals would react in time, or whether this interface could be grown. Other faces, endings or oxygen contents can give very different values."], "caution": "Some of these results are doubtful; see the notes after them.", "substrate": {"formula": "MgTiO3", "space_group": "R-3", "lattice_lengths_A": [5.045, 5.045, 13.805], "face": "(0001)", "cells_in_the_ending": 1, "outer_planes_before_relaxing": "Mg, O₃ at 0.9 Å, Ti at 1.7 Å, Ti at 2.3 Å", "on_the_relaxed_bare_face": "each element's outermost atom lies at a depth of 0.0 Å for Mg, 0.3 Å for O and 1.2 Å for Ti", "hse06_gap_eV": 5.27, "r2scan_rvv10_gap_without_spin_orbit_coupling_eV": 4.02, "spin_orbit_coupling_included": false, "bare_ionisation_energy_eV": 7.21, "bare_electron_affinity_eV": 1.94}, "film": {"formula": "P", "space_group": "Cmce", "lattice_lengths_A": [3.287, 10.659, 4.484], "face": "(010)", "cells_in_the_ending": 1, "outer_planes_before_relaxing": "P₂, P₂ at 2.1 Å", "note": "The lattice lengths are the unstrained crystal's, and the bare levels the strained film's.", "hse06_gap_eV": 0.39, "r2scan_rvv10_gap_without_spin_orbit_coupling_eV": 0.01, "spin_orbit_coupling_included": false, "bare_ionisation_energy_eV": 4.67, "bare_electron_affinity_eV": 4.27}, "fit": "6 cells of P(010) on 4 of MgTiO₃(0001), with [001] along [10-10], in 88.2 Å² and 280 atoms; the film is strained by +2.3% and −2.6% in the plane and −0.5% along its normal", "values": {"valence_offset_eV": 2.07, "conduction_offset_eV": -2.8, "work_of_separation_J_per_m2": 0.58, "shortest_distance_across_A": 2.85, "interface_dipole_eV": -0.47, "alignment": "straddling (type I), with the lower conduction edge in P and the higher valence edge in P"}, "standard_errors": {}, "definitions": {"valence_offset_eV": "The film's valence edge less the substrate's.", "conduction_offset_eV": "The film's conduction edge less the substrate's.", "work_of_separation_J_per_m2": "The energy to part the interface into two relaxed slabs, with the film still strained.", "shortest_distance_across_A": "The shortest distance between an atom of the substrate and one of the film.", "interface_dipole_eV": "How far joining raises the film's levels against the substrate's, from where a common vacuum level puts them."}, "search": ["the learned potential PET-MAD, with D3's dispersion, relaxed 32 placings, and has a work of separation of 0.74 J/m² for this one", "MgTiO₃ ends, before relaxing and in one cell of its face, in Mg, O₃ at 0.9 Å, Ti at 1.7 Å, Ti at 2.3 Å", "P ends, before relaxing and in one cell of its face, in P₂, P₂ at 2.1 Å"], "other_endings": [], "bonding": "shortest distance across 2.85 Å (P–Mg, the film's atom first); contacts within 1.17 times their covalent radii and 0.7 Å of both atoms' shortest: P–Mg 3.4 per nm² at 2.85–2.89 Å", "structure": {"cell_A": [[0.0, 8.738, 0.0], [-10.089, 0.0, 0.0], [0.0, 0.0, 56.0]], "symbols": "Mg O O O Ti Ti O O O Mg Mg O O O Ti Ti O O O Mg Mg O O O Ti Ti O O O Mg Mg O O O Ti Ti O O O Mg Mg O O O Ti Ti O O O Mg Mg O O O Ti Ti O O O Mg Mg O O O Ti Ti O O O Mg Mg O O O Ti Ti O O O Mg Mg O O O Ti Ti O O O Mg Mg O O O Ti Ti O O O Mg Mg O O O Ti Ti O O O Mg Mg O O O Ti Ti O O O Mg Mg O O O Ti Ti O O O Mg Mg O O O Ti Ti O O O Mg Mg O O O Ti Ti O O O Mg Mg O O O Ti Ti O O O Mg P P P P P P P P P P P P P P P P P P P P P P P P P P P P P P P P P P P P P P P P P P P P P P P P P P P P P P P P P P P P P P P P P P P P P P P P P P P P P P P P P P P P P P P P P P P P P P P P P P P P P P P P P P P P P P P P P P P P P P P P", "substrate_atoms": 160, "positions_from_the_learned_potential_A": [[-5.05, 8.74, 6.7], [-3.41, 2.73, 7.03], [-0.98, 1.59, 7.03], [-3.18, 0.05, 7.03], [-5.05, 2.91, 7.86], [-2.53, 1.46, 8.37], [-4.2, 1.59, 9.23], [-6.61, 2.84, 9.23], [-4.32, 4.31, 9.23], [-2.52, 4.37, 10.18], [-5.04, 2.91, 10.72], [-0.84, 1.29, 11.65], [-3.51, 0.08, 11.65], [-3.22, 2.99, 11.65], [-2.52, 1.46, 12.45], [-2.52, 4.37, 13.06], [-1.68, 0.17, 13.86], [-4.06, 1.37, 13.86], [-1.83, 2.83, 13.86], [-5.04, 2.91, 14.76], [-2.52, 1.46, 15.35], [-5.89, 4.2, 16.25], [-3.51, 3.0, 16.25], [-5.74, 1.54, 16.25], [-5.04, 0.0, 17.05], [-5.04, 2.91, 17.66], [-6.73, 3.08, 18.47], [-4.06, 4.28, 18.47], [-4.35, 1.37, 18.47], [-2.52, 1.46, 19.39], [-5.04, 0.0, 19.96], [-3.38, 2.76, 20.86], [-0.96, 1.55, 20.86], [-3.22, 0.06, 20.87], [-5.04, 2.92, 21.76], [-2.52, 1.45, 22.22], [-4.16, 1.62, 23.06], [-6.62, 2.8, 23.08], [-4.36, 4.32, 23.05], [-2.53, 4.37, 23.66], [-7.57, 4.37, 6.7], [-5.94, 7.1, 7.03], [-3.5, 5.96, 7.03], [-5.71, 4.42, 7.03], [-7.57, 7.28, 7.86], [-5.05, 5.82, 8.37], [-6.72, 5.96, 9.23], [-9.14, 7.21, 9.23], [-6.85, 8.68, 9.23], [-5.05, 0.0, 10.18], [-7.57, 7.28, 10.72], [-3.36, 5.66, 11.65], [-6.03, 4.45, 11.65], [-5.74, 7.36, 11.65], [-5.04, 5.82, 12.45], [-5.04, 8.74, 13.06], [-4.2, 4.53, 13.86], [-6.58, 5.74, 13.86], [-4.35, 7.2, 13.86], [-7.57, 7.28, 14.76], [-5.04, 5.82, 15.35], [-8.41, 8.57, 16.25], [-6.03, 7.37, 16.25], [-8.26, 5.91, 16.25], [-7.57, 4.37, 17.05], [-7.57, 7.28, 17.66], [-9.25, 7.45, 18.47], [-6.58, 8.65, 18.47], [-6.87, 5.74, 18.47], [-5.04, 5.83, 19.39], [-7.57, 4.37, 19.96], [-5.9, 7.13, 20.86], [-3.49, 5.92, 20.87], [-5.74, 4.43, 20.86], [-7.56, 7.28, 21.75], [-5.04, 5.82, 22.22], [-6.68, 5.98, 23.06], [-9.14, 7.16, 23.07], [-6.87, 8.69, 23.05], [-5.04, 8.74, 23.64], [-0.0, 8.74, 6.7], [-8.46, 2.73, 7.03], [-6.02, 1.59, 7.03], [-8.23, 0.05, 7.03], [-0.0, 2.91, 7.86], [-7.57, 1.46, 8.37], [-9.24, 1.59, 9.23], [-1.57, 2.84, 9.23], [-9.37, 4.31, 9.23], [-7.57, 4.37, 10.18], [-0.0, 2.91, 10.72], [-5.89, 1.29, 11.65], [-8.55, 0.08, 11.65], [-8.26, 2.99, 11.65], [-7.57, 1.46, 12.45], [-7.57, 4.37, 13.06], [-6.73, 0.17, 13.86], [-9.11, 1.37, 13.86], [-6.87, 2.83, 13.86], [-0.0, 2.91, 14.76], [-7.57, 1.46, 15.35], [-0.84, 4.2, 16.25], [-8.55, 3.0, 16.25], [-0.7, 1.54, 16.25], [-10.09, 0.0, 17.05], [-0.0, 2.91, 17.66], [-1.68, 3.08, 18.47], [-9.11, 4.28, 18.47], [-9.39, 1.37, 18.47], [-7.57, 1.46, 19.39], [-10.09, 0.0, 19.96], [-8.43, 2.75, 20.87], [-6.01, 1.55, 20.87], [-8.27, 0.06, 20.87], [-10.08, 2.92, 21.76], [-7.56, 1.45, 22.23], [-9.19, 1.62, 23.08], [-1.57, 2.8, 23.06], [-9.4, 4.33, 23.05], [-7.57, 4.37, 23.66], [-2.53, 4.37, 6.7], [-0.89, 7.1, 7.03], [-8.54, 5.96, 7.03], [-0.66, 4.42, 7.03], [-2.53, 7.28, 7.86], [-0.0, 5.82, 8.37], [-1.67, 5.96, 9.23], [-4.09, 7.21, 9.23], [-1.8, 8.68, 9.23], [-0.0, 0.0, 10.18], [-2.52, 7.28, 10.72], [-8.41, 5.66, 11.65], [-0.98, 4.45, 11.65], [-0.7, 7.36, 11.65], [-10.09, 5.82, 12.45], [-0.0, 8.74, 13.06], [-9.25, 4.53, 13.86], [-1.54, 5.74, 13.86], [-9.39, 7.2, 13.86], [-2.52, 7.28, 14.76], [-10.09, 5.82, 15.35], [-3.36, 8.57, 16.25], [-0.98, 7.37, 16.25], [-3.22, 5.91, 16.25], [-2.52, 4.37, 17.05], [-2.52, 7.28, 17.66], [-4.2, 7.45, 18.47], [-1.54, 8.65, 18.47], [-1.83, 5.74, 18.47], [-10.09, 5.83, 19.39], [-2.52, 4.37, 19.96], [-0.86, 7.12, 20.87], [-8.53, 5.92, 20.86], [-0.7, 4.43, 20.86], [-2.52, 7.28, 21.76], [-0.0, 5.82, 22.23], [-1.64, 5.98, 23.08], [-4.08, 7.16, 23.08], [-1.82, 8.7, 23.05], [-10.08, 0.0, 23.66], [-3.7, 5.18, 49.29], [-2.02, 3.73, 49.3], [-3.7, 5.92, 47.19], [-2.02, 7.36, 47.2], [-2.01, 5.15, 44.03], [-3.69, 3.69, 44.03], [-2.01, 5.88, 41.91], [-3.69, 7.33, 41.91], [-3.69, 5.15, 38.73], [-2.01, 3.69, 38.72], [-3.69, 5.88, 36.6], [-2.01, 7.33, 36.6], [-2.01, 5.15, 33.42], [-3.69, 3.69, 33.42], [-2.01, 5.88, 31.3], [-3.69, 7.33, 31.3], [-3.69, 5.17, 28.12], [-2.03, 3.68, 28.15], [-3.66, 5.88, 26.0], [-1.99, 7.35, 26.05], [-3.7, 0.81, 49.29], [-2.02, 8.1, 49.3], [-3.7, 1.55, 47.19], [-2.02, 3.0, 47.2], [-2.01, 0.78, 44.03], [-3.69, 8.06, 44.03], [-2.01, 1.51, 41.91], [-3.69, 2.96, 41.91], [-3.69, 0.78, 38.73], [-2.01, 8.06, 38.72], [-3.69, 1.51, 36.6], [-2.01, 2.96, 36.6], [-2.01, 0.78, 33.42], [-3.69, 8.06, 33.42], [-2.01, 1.51, 31.3], [-3.69, 2.96, 31.3], [-3.71, 0.77, 28.16], [-2.01, 8.08, 28.15], [-3.73, 1.49, 26.06], [-2.05, 2.96, 26.03], [-7.07, 5.18, 49.29], [-5.38, 3.73, 49.3], [-7.06, 5.92, 47.19], [-5.39, 7.36, 47.2], [-5.38, 5.15, 44.03], [-7.06, 3.69, 44.03], [-5.38, 5.88, 41.91], [-7.06, 7.33, 41.91], [-7.06, 5.15, 38.73], [-5.38, 3.69, 38.72], [-7.06, 5.88, 36.6], [-5.38, 7.33, 36.6], [-5.38, 5.15, 33.42], [-7.06, 3.69, 33.42], [-5.38, 5.88, 31.3], [-7.06, 7.33, 31.3], [-7.08, 5.17, 28.13], [-5.38, 3.72, 28.16], [-7.1, 5.89, 26.01], [-5.38, 7.31, 26.0], [-7.07, 0.81, 49.29], [-5.38, 8.1, 49.3], [-7.06, 1.55, 47.19], [-5.39, 3.0, 47.2], [-5.38, 0.78, 44.03], [-7.06, 8.06, 44.03], [-5.38, 1.51, 41.91], [-7.06, 2.96, 41.91], [-7.06, 0.78, 38.73], [-5.38, 8.06, 38.72], [-7.06, 1.51, 36.6], [-5.38, 2.96, 36.6], [-5.38, 0.78, 33.42], [-7.06, 8.06, 33.42], [-5.38, 1.51, 31.3], [-7.06, 2.96, 31.3], [-7.06, 0.77, 28.16], [-5.38, 8.04, 28.12], [-7.04, 1.49, 26.07], [-5.39, 2.98, 26.07], [-0.34, 5.18, 49.29], [-8.75, 3.73, 49.3], [-0.34, 5.92, 47.19], [-8.75, 7.36, 47.2], [-8.74, 5.15, 44.03], [-0.33, 3.69, 44.03], [-8.74, 5.88, 41.91], [-0.33, 7.33, 41.91], [-0.33, 5.15, 38.73], [-8.74, 3.69, 38.72], [-0.33, 5.88, 36.6], [-8.74, 7.33, 36.6], [-8.74, 5.15, 33.42], [-0.33, 3.69, 33.42], [-8.74, 5.88, 31.3], [-0.33, 7.33, 31.3], [-0.34, 5.13, 28.17], [-8.73, 3.68, 28.12], [-0.34, 5.86, 26.08], [-8.78, 7.36, 26.06], [-0.34, 0.81, 49.29], [-8.75, 8.1, 49.3], [-0.34, 1.55, 47.19], [-8.75, 3.0, 47.2], [-8.74, 0.78, 44.03], [-0.33, 8.06, 44.03], [-8.74, 1.51, 41.91], [-0.33, 2.96, 41.91], [-0.33, 0.78, 38.73], [-8.74, 8.06, 38.72], [-0.33, 1.51, 36.6], [-8.74, 2.96, 36.6], [-8.74, 0.78, 33.42], [-0.33, 8.06, 33.42], [-8.74, 1.51, 31.3], [-0.33, 2.96, 31.3], [-0.34, 0.81, 28.11], [-8.76, 8.08, 28.17], [-0.33, 1.54, 25.99], [-8.7, 2.96, 26.0]], "relaxed_positions_A": [[-5.05, 8.74, 6.7], [-3.41, 2.73, 7.03], [-0.98, 1.59, 7.03], [-3.18, 0.05, 7.03], [-5.05, 2.91, 7.86], [-2.53, 1.46, 8.37], [-4.2, 1.59, 9.23], [-6.61, 2.84, 9.23], [-4.32, 4.31, 9.23], [-2.52, 4.37, 10.18], [-5.04, 2.91, 10.72], [-0.84, 1.29, 11.65], [-3.51, 0.08, 11.65], [-3.22, 2.99, 11.65], [-2.52, 1.46, 12.45], [-2.52, 4.37, 13.06], [-1.68, 0.17, 13.86], [-4.06, 1.37, 13.86], [-1.83, 2.83, 13.86], [-5.04, 2.91, 14.76], [-2.52, 1.46, 15.35], [-5.89, 4.2, 16.25], [-3.51, 3.0, 16.25], [-5.74, 1.54, 16.25], [-5.04, 0.0, 17.05], [-5.04, 2.91, 17.66], [-6.73, 3.08, 18.47], [-4.06, 4.28, 18.47], [-4.35, 1.37, 18.47], [-2.52, 1.46, 19.37], [-5.04, 0.0, 19.95], [-3.38, 2.76, 20.87], [-0.96, 1.54, 20.87], [-3.23, 0.06, 20.88], [-5.04, 2.92, 21.76], [-2.52, 1.45, 22.23], [-4.16, 1.62, 23.08], [-6.61, 2.79, 23.1], [-4.36, 4.32, 23.07], [-2.52, 4.36, 23.57], [-7.57, 4.37, 6.7], [-5.94, 7.1, 7.03], [-3.5, 5.96, 7.03], [-5.71, 4.42, 7.03], [-7.57, 7.28, 7.86], [-5.05, 5.82, 8.37], [-6.72, 5.96, 9.23], [-9.14, 7.21, 9.23], [-6.85, 8.68, 9.23], [-5.05, 0.0, 10.18], [-7.57, 7.28, 10.72], [-3.36, 5.66, 11.65], [-6.03, 4.45, 11.65], [-5.74, 7.36, 11.65], [-5.04, 5.82, 12.45], [-5.04, 8.74, 13.06], [-4.2, 4.53, 13.86], [-6.58, 5.74, 13.86], [-4.35, 7.2, 13.86], [-7.57, 7.28, 14.76], [-5.04, 5.82, 15.35], [-8.41, 8.57, 16.25], [-6.03, 7.37, 16.25], [-8.26, 5.91, 16.25], [-7.57, 4.37, 17.05], [-7.57, 7.28, 17.66], [-9.25, 7.45, 18.47], [-6.58, 8.65, 18.47], [-6.87, 5.74, 18.47], [-5.04, 5.83, 19.37], [-7.57, 4.37, 19.95], [-5.9, 7.13, 20.87], [-3.48, 5.91, 20.88], [-5.75, 4.43, 20.88], [-7.56, 7.28, 21.75], [-5.03, 5.82, 22.23], [-6.67, 5.99, 23.07], [-9.13, 7.15, 23.08], [-6.89, 8.69, 23.07], [-5.04, 8.72, 23.54], [-0.0, 8.74, 6.7], [-8.46, 2.73, 7.03], [-6.02, 1.59, 7.03], [-8.23, 0.05, 7.03], [-0.0, 2.91, 7.86], [-7.57, 1.46, 8.37], [-9.24, 1.59, 9.23], [-1.57, 2.84, 9.23], [-9.37, 4.31, 9.23], [-7.57, 4.37, 10.18], [-0.0, 2.91, 10.72], [-5.89, 1.29, 11.65], [-8.55, 0.08, 11.65], [-8.26, 2.99, 11.65], [-7.57, 1.46, 12.45], [-7.57, 4.37, 13.06], [-6.73, 0.17, 13.86], [-9.11, 1.37, 13.86], [-6.87, 2.83, 13.86], [0.0, 2.91, 14.76], [-7.57, 1.46, 15.35], [-0.84, 4.2, 16.25], [-8.55, 3.0, 16.25], [-0.7, 1.54, 16.25], [-10.09, 0.0, 17.05], [0.0, 2.91, 17.66], [-1.68, 3.08, 18.47], [-9.11, 4.28, 18.47], [-9.39, 1.37, 18.47], [-7.57, 1.46, 19.37], [-10.09, -0.0, 19.95], [-8.42, 2.76, 20.87], [-6.01, 1.55, 20.88], [-8.28, 0.06, 20.88], [-10.08, 2.91, 21.76], [-7.56, 1.45, 22.24], [-9.19, 1.63, 23.09], [-1.56, 2.78, 23.07], [-9.41, 4.33, 23.06], [-7.57, 4.38, 23.57], [-2.53, 4.37, 6.7], [-0.89, 7.1, 7.03], [-8.54, 5.96, 7.03], [-0.66, 4.42, 7.03], [-2.53, 7.28, 7.86], [-0.0, 5.82, 8.37], [-1.67, 5.96, 9.23], [-4.09, 7.21, 9.23], [-1.8, 8.68, 9.23], [-0.0, 0.0, 10.18], [-2.52, 7.28, 10.72], [-8.41, 5.66, 11.65], [-0.98, 4.45, 11.65], [-0.7, 7.36, 11.65], [-10.09, 5.82, 12.45], [0.0, 8.74, 13.06], [-9.25, 4.53, 13.86], [-1.54, 5.74, 13.86], [-9.39, 7.2, 13.86], [-2.52, 7.28, 14.76], [-10.09, 5.82, 15.35], [-3.36, 8.57, 16.25], [-0.98, 7.37, 16.25], [-3.22, 5.91, 16.25], [-2.52, 4.37, 17.05], [-2.52, 7.28, 17.66], [-4.2, 7.45, 18.47], [-1.54, 8.65, 18.47], [-1.83, 5.74, 18.47], [-10.09, 5.82, 19.37], [-2.52, 4.37, 19.95], [-0.86, 7.13, 20.88], [-8.53, 5.91, 20.87], [-0.71, 4.43, 20.88], [-2.52, 7.28, 21.76], [-0.0, 5.82, 22.23], [-1.63, 5.99, 23.1], [-4.07, 7.14, 23.09], [-1.84, 8.7, 23.07], [-10.08, 0.01, 23.54], [-3.71, 5.18, 49.35], [-2.03, 3.74, 49.35], [-3.71, 5.92, 47.25], [-2.03, 7.37, 47.25], [-2.02, 5.15, 44.08], [-3.7, 3.7, 44.08], [-2.02, 5.88, 41.96], [-3.7, 7.34, 41.96], [-3.7, 5.15, 38.78], [-2.02, 3.7, 38.78], [-3.7, 5.88, 36.66], [-2.02, 7.34, 36.66], [-2.02, 5.15, 33.48], [-3.7, 3.7, 33.48], [-2.02, 5.88, 31.36], [-3.7, 7.34, 31.36], [-3.69, 5.15, 28.12], [-2.02, 3.67, 28.15], [-3.66, 5.88, 25.99], [-2.0, 7.35, 26.02], [-3.71, 0.81, 49.35], [-2.03, 8.11, 49.35], [-3.71, 1.55, 47.25], [-2.03, 3.0, 47.25], [-2.02, 0.78, 44.08], [-3.7, 8.07, 44.08], [-2.02, 1.51, 41.96], [-3.7, 2.97, 41.96], [-3.7, 0.78, 38.78], [-2.02, 8.07, 38.78], [-3.7, 1.51, 36.66], [-2.02, 2.97, 36.66], [-2.02, 0.78, 33.48], [-3.7, 8.07, 33.48], [-2.02, 1.51, 31.36], [-3.7, 2.97, 31.36], [-3.71, 0.76, 28.17], [-2.0, 8.06, 28.15], [-3.72, 1.49, 26.05], [-2.04, 2.95, 26.02], [-7.07, 5.18, 49.35], [-5.39, 3.74, 49.35], [-7.07, 5.92, 47.25], [-5.39, 7.37, 47.25], [-5.38, 5.15, 44.08], [-7.06, 3.7, 44.08], [-5.38, 5.88, 41.96], [-7.06, 7.34, 41.96], [-7.06, 5.15, 38.78], [-5.38, 3.7, 38.78], [-7.06, 5.88, 36.66], [-5.38, 7.34, 36.66], [-5.38, 5.15, 33.48], [-7.06, 3.7, 33.48], [-5.38, 5.88, 31.36], [-7.06, 7.34, 31.36], [-7.07, 5.16, 28.15], [-5.38, 3.7, 28.16], [-7.09, 5.89, 26.02], [-5.37, 7.31, 25.99], [-7.07, 0.81, 49.35], [-5.39, 8.11, 49.35], [-7.07, 1.55, 47.25], [-5.39, 3.0, 47.25], [-5.38, 0.78, 44.08], [-7.06, 8.07, 44.08], [-5.38, 1.51, 41.96], [-7.06, 2.97, 41.96], [-7.06, 0.78, 38.78], [-5.38, 8.07, 38.78], [-7.06, 1.51, 36.66], [-5.38, 2.97, 36.66], [-5.38, 0.78, 33.48], [-7.06, 8.07, 33.48], [-5.38, 1.51, 31.36], [-7.06, 2.97, 31.36], [-7.05, 0.76, 28.16], [-5.38, 8.02, 28.13], [-7.04, 1.48, 26.04], [-5.38, 2.98, 26.03], [-0.34, 5.18, 49.35], [-8.75, 3.74, 49.35], [-0.34, 5.92, 47.25], [-8.75, 7.37, 47.25], [-8.74, 5.15, 44.08], [-0.34, 3.7, 44.08], [-8.74, 5.88, 41.96], [-0.34, 7.34, 41.96], [-0.34, 5.15, 38.78], [-8.74, 3.7, 38.78], [-0.34, 5.88, 36.66], [-8.74, 7.34, 36.66], [-8.74, 5.15, 33.48], [-0.34, 3.7, 33.48], [-8.74, 5.88, 31.36], [-0.34, 7.34, 31.36], [-0.33, 5.12, 28.17], [-8.73, 3.67, 28.13], [-0.34, 5.86, 26.05], [-8.77, 7.35, 26.04], [-0.34, 0.81, 49.35], [-8.75, 8.11, 49.35], [-0.34, 1.55, 47.25], [-8.75, 3.0, 47.25], [-8.74, 0.78, 44.08], [-0.34, 8.07, 44.08], [-8.74, 1.51, 41.96], [-0.34, 2.97, 41.96], [-0.34, 0.78, 38.78], [-8.74, 8.07, 38.78], [-0.34, 1.51, 36.66], [-8.74, 2.97, 36.66], [-8.74, 0.78, 33.48], [-0.34, 8.07, 33.48], [-8.74, 1.51, 31.36], [-0.34, 2.97, 31.36], [-0.33, 0.8, 28.12], [-8.75, 8.06, 28.17], [-0.33, 1.53, 25.98], [-8.71, 2.95, 25.99]], "largest_force_eV_per_A": 0.069}, "notes_on_the_results": {"warnings": ["r²SCAN all but closes P's gap, so its edges are less sure.", "Alone, the slab of MgTiO₃ has rearranged, moving an atom of Mg by 1.3 Å. Its bare levels are that slab's, and the work is measured against it."]}, "run_times": ["structure search with the learned potential PET-MAD and D3 (280 atoms): 636 s on 16 vCPUs (AMD EPYC).", "r²SCAN+rVV10 potentials and edges of a bulk crystal in our DFT code, 2 runs (4 to 10 atoms): 5 to 6 s each on 16 vCPUs (AMD EPYC).", "HSE06 band edges of a bulk crystal in our DFT code, 2 runs (4 to 10 atoms): 7 s each on 16 vCPUs (AMD EPYC).", "r²SCAN+rVV10 relaxation of a slab in our DFT code, 3 runs (120 to 280 atoms): 156 to 2,110 s each on 16 vCPUs (Intel Xeon).", "r²SCAN+rVV10 single point of a slab in our DFT code, 3 runs (120 to 280 atoms): 73 to 816 s each on 16 vCPUs (Intel Xeon)."]}